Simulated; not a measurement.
{"title": "Ordered monolayers of R–COOH (R = 11-hydroxyundecyl) on bare rutile TiO₂(110)", "method": "Plane-wave PAW DFT in VASP 6.6.1, at 0 K with no vibrations. rev-vdW-DF2 relaxed the structures, and r²SCAN+rVV10, optB88-vdW and BEEF-vdW are single points on those. The three vdW-DFs use VASP's recommended PAW datasets at 500 eV, and r²SCAN+rVV10 harder ones at 600 eV. The single points have real-space projectors, a dipole correction and on a metal a finer mesh of k-points than the relaxations. Smearing is Gaussian, of 0.15 eV on a metal and otherwise 0.03, and energies are extrapolated to none. At each density, rigid molecules with extended chains were packed from random starts, the learned potential PET-MAD-S with D3 relaxed and varied the best of those, and DFT relaxed the lowest few. The free molecule is the lowest of up to four conformers, with its chain extended. A second search on the potential began from the lowest arrangements of the heads and their protons that it had found with ethyl tails.", "known_errors": "This kind of calculation missed our marks against measured monolayers, each of which was compared at its measured density, or else at the one with the lowest energy per molecule. For 33 layers the change of work function was off by 0.5 to 0.6 eV (69 to 87%, by the functional), mostly too negative, which is about as poor as guessing one value. Only 8 of those were measured from a clean face, and there rev-vdW-DF2 was off by 0.4 eV (56%). The tilts of 22 were off by 23° (109%), mostly too large. The thicknesses of 13 were off by 18%, and the densities of 18 by 19%, both mostly too small. The energies are unchecked. A second, harder search of 55 random layers found a packing over 0.1 eV lower for 3 of them, by up to 0.3 eV (16%). It moved their changes of work function, which depend strongly on the packing, by about 0.14 eV (12%) on average, and by up to 1.6 eV. Finer k-points moved 16 layers' energies by at most 0.02 eV (0.3% on average). The layer is a perfect crystal with at most three molecules in its cell, on a flat face. So small a cell can space the heads unevenly, which overstates a layer's crowding. A real layer has disordered chains, domains and pinholes, and may rebuild the face, as thiolates do on Cu, Ag and Au by binding adatoms. The search started from the stated form of the head, with acidic protons free to move, so another form may be lower. No barrier to forming the layer, or to its falling apart, was calculated. The energies leave out the entropy that a gas loses on binding, and any solvent, so they don't by themselves say which density forms. ", "face": {"name": "bare rutile TiO₂(110)", "made": "The slab was cut from the bulk crystal, with 3 trilayers, of which the lowest is held. Its back has split water, which stands in for the crystal below. It keeps the lattice constants of r²SCAN+rVV10, and was relaxed again in each layer's own cell.", "caveat": "Binding on this face swings with the number of layers. On the bare slab, split water is bound about 0.1 eV (8%) more strongly than the mean for six and seven layers, and NH₃ within 2% of it. The slab's highest filled level lies in its lower half, about 0.3 eV inside the upper half's gap."}, "molecule": {"formula": "C₁₂H₂₄O₃", "smiles": "OC(=O)CCCCCCCCCCCO", "R": "11-hydroxyundecyl"}, "equation": "R–COOH → RCOO* + H*", "notation": "* marks what is on the face, and a negative energy is downhill from the clean face and the gas. The H* is on one of the face's anions. A tilt is from the face's normal, and the thickness runs from the clean face's highest atom to each molecule's highest, both other than H, and is averaged over the cell's molecules. The change of work function is that of the vacuum level over the face, against that under the slab. It leaves out band bending.", "layers": [{"molecules_per_nm²": 5.23, "area_per_molecule_Å²": 19.1, "molecules_in_the_cell": 2, "k_points": "3×3", "energy_of_the_equation_per_molecule_eV": {"rev-vdW-DF2": -2.33, "r²SCAN+rVV10": -2.48, "optB88-vdW": -2.84, "BEEF-vdW": -1.71}, "energy_per_area_in_rev-vdW-DF2_eV_per_nm²": -12.2, "change_of_work_function_eV": {"rev-vdW-DF2": -2.52, "r²SCAN+rVV10": -2.56, "optB88-vdW": -2.51, "BEEF-vdW": -2.41}, "tilt_of_each_tail_degrees": [27, 29], "thickness_Å": 15.5, "gauche_bonds_within_the_cell's_tails": 0, "each_molecule's_bonds_to_the_face_Å": ["O–Ti 2.05, O–Ti 2.07", "none"], "packings_relaxed_with_the_potential": 476, "DFT's_other_packings_above_it_eV_per_molecule": [0.14, 0.18], "notes_on_the_results": {"doubts": ["Not every molecule has a bond to the face, going by distances.", "Protons moved as it relaxed. In each cell the molecules have given 1 to the face, where by the equation they give 2. The values are of the relaxed structure."]}}, {"molecules_per_nm²": 3.49, "area_per_molecule_Å²": 28.7, "molecules_in_the_cell": 2, "k_points": "2×3", "energy_of_the_equation_per_molecule_eV": {"rev-vdW-DF2": -2.55, "r²SCAN+rVV10": -2.75, "optB88-vdW": -3.05, "BEEF-vdW": -1.98}, "energy_per_area_in_rev-vdW-DF2_eV_per_nm²": -8.9, "change_of_work_function_eV": {"rev-vdW-DF2": -1.02, "r²SCAN+rVV10": -1.03, "optB88-vdW": -1.01, "BEEF-vdW": -0.91}, "tilt_of_each_tail_degrees": [51, 51], "thickness_Å": 11.0, "gauche_bonds_within_the_cell's_tails": 0, "each_molecule's_bonds_to_the_face_Å": ["O–Ti 2.04, O–Ti 2.07", "O–Ti 2.08"], "packings_relaxed_with_the_potential": 476, "DFT's_other_packings_above_it_eV_per_molecule": [0.04, 0.05]}, {"molecules_per_nm²": 2.61, "area_per_molecule_Å²": 38.3, "molecules_in_the_cell": 1, "k_points": "3×3", "energy_of_the_equation_per_molecule_eV": {"rev-vdW-DF2": -2.57, "r²SCAN+rVV10": -2.83, "optB88-vdW": -3.06, "BEEF-vdW": -1.98}, "energy_per_area_in_rev-vdW-DF2_eV_per_nm²": -6.7, "change_of_work_function_eV": {"rev-vdW-DF2": -1.22, "r²SCAN+rVV10": -1.26, "optB88-vdW": -1.21, "BEEF-vdW": -1.12}, "tilt_of_each_tail_degrees": [64], "thickness_Å": 8.7, "gauche_bonds_within_the_cell's_tails": 0, "each_molecule's_bonds_to_the_face_Å": ["O–Ti 2.05, O–Ti 2.10"], "packings_relaxed_with_the_potential": 233, "DFT's_other_packings_above_it_eV_per_molecule": [0.01, 0.03]}], "between_the_densities": {"molecules_per_nm²_with_the_lowest_energy_per_molecule": {"rev-vdW-DF2": 2.61, "r²SCAN+rVV10": 2.61, "optB88-vdW": 2.61, "BEEF-vdW": 3.49}, "one_density_is_within_0.05_eV_of_the_lowest_in_every_method": true, "energy_of_each_added_molecule_eV": {"from 2.61 to 3.49 per nm²": {"rev-vdW-DF2": -2.5, "r²SCAN+rVV10": -2.5, "optB88-vdW": -3.0, "BEEF-vdW": -2.0}, "from 3.49 to 5.23 per nm²": {"rev-vdW-DF2": -1.9, "r²SCAN+rVV10": -1.9, "optB88-vdW": -2.4, "BEEF-vdW": -1.2}}, "note": "An added molecule's energy is a small difference between two layers, which magnifies their errors several times."}, "structure_of_one_layer": {"molecules_per_nm²": 3.49, "cell_Å": [[-8.591, 1.743, 0.0], [1.449, -6.973, 0.0], [0.0, 0.0, 48.0]], "atoms_Å": ["O -8.49 1.58 1.39 held", "H -6.45 -4.73 1.00 held", "O -4.30 0.87 2.00 held", "H -3.32 -5.46 1.43 held", "Ti -4.76 -3.49 3.27 held", "Ti -1.66 -5.23 3.27 held", "O -1.94 0.15 3.27 held", "O -2.82 -3.64 3.27 held", "O -4.30 0.87 4.54 held", "O -8.58 1.74 5.31", "Ti -4.29 0.88 6.58", "Ti -3.56 -2.60 6.54", "O -2.40 -4.21 6.54", "O -0.90 -6.26 6.56", "O -8.57 1.74 7.86", "O -4.32 0.90 8.53", "Ti -8.59 1.77 9.80", "Ti -1.61 -5.21 9.96", "O -1.96 0.17 9.77", "O -2.84 -3.61 9.96", "O -4.32 0.89 11.12", "O -4.66 -3.65 1.39 held", "H -4.07 -2.98 1.00 held", "O -0.47 -4.36 2.00 held", "H -0.94 -3.72 1.43 held", "Ti -2.38 -1.74 3.27 held", "Ti 0.72 -3.49 3.27 held", "O -6.70 -3.33 3.27 held", "O -0.44 -1.90 3.27 held", "O -0.47 -4.36 4.54 held", "O -4.75 -3.48 5.31", "Ti -0.46 -4.36 6.60", "Ti -1.18 -0.88 6.56", "O -0.01 -2.47 6.54", "O -7.11 -2.77 6.57", "O -4.74 -3.50 7.89", "O -0.49 -4.34 8.54", "Ti -4.77 -3.46 9.80", "Ti -7.95 -1.75 9.89", "O -6.71 -3.33 9.83", "O -0.41 -1.89 9.81", "O -0.46 -4.35 11.09", "O -2.28 -1.90 1.39 held", "H -1.69 -1.24 1.00 held", "O -6.68 -0.87 2.00 held", "H -7.15 -0.23 1.43 held", "Ti 0.00 0.00 3.27 held", "Ti -5.49 0.00 3.27 held", "O -4.32 -1.59 3.27 held", "O -5.20 -5.38 3.27 held", "O -6.68 -0.87 4.54 held", "O -2.37 -1.74 5.31", "Ti -6.67 -0.88 6.60", "Ti -5.94 -4.37 6.53", "O -6.23 1.03 6.53", "O -4.72 -1.03 6.56", "O -2.36 -1.77 7.87", "O -6.67 -0.83 8.53", "Ti -2.38 -1.73 9.82", "Ti -5.47 0.03 9.76", "O -4.30 -1.55 9.84", "O -5.21 -5.36 9.96", "O -6.61 -0.93 11.14", "O -8.89 1.62 11.81", "C -9.83 1.00 12.43", "O -10.70 0.26 11.86", "C -9.94 1.25 13.91", "C -10.87 2.46 14.15", "C -10.79 2.98 15.58", "C -11.75 4.13 15.84", "C -11.64 4.73 17.24", "C -12.66 5.84 17.50", "C -12.56 6.48 18.89", "C -13.60 7.59 19.08", "C -13.54 8.28 20.45", "C -14.61 9.36 20.57", "C -14.64 10.07 21.92", "O -15.73 10.99 22.03", "H -10.34 0.35 14.41", "H -8.93 1.46 14.30", "H -11.90 2.19 13.90", "H -10.59 3.28 13.45", "H -9.75 3.31 15.80", "H -11.00 2.16 16.29", "H -12.79 3.78 15.67", "H -11.58 4.92 15.08", "H -10.61 5.13 17.39", "H -11.76 3.93 18.00", "H -13.68 5.44 17.36", "H -12.54 6.63 16.74", "H -11.54 6.89 19.04", "H -12.70 5.70 19.67", "H -14.61 7.16 18.94", "H -13.47 8.35 18.29", "H -13.67 7.53 21.25", "H -12.54 8.73 20.59", "H -15.61 8.91 20.40", "H -14.48 10.12 19.77", "H -14.67 9.33 22.74", "H -13.72 10.67 22.06", "H -16.55 10.46 22.07", "O -3.87 -4.83 12.99", "C -4.51 -3.74 12.93", "O -4.95 -3.19 11.86", "C -4.74 -3.03 14.25", "C -5.72 -1.86 14.27", "C -5.77 -1.23 15.66", "C -6.79 -0.11 15.82", "C -6.74 0.52 17.21", "C -7.79 1.60 17.48", "C -7.68 2.19 18.88", "C -8.64 3.35 19.15", "C -8.47 3.94 20.55", "C -9.23 5.25 20.75", "C -8.95 5.88 22.11", "O -9.36 7.27 22.20", "H -5.03 -3.80 14.99", "H -3.74 -2.69 14.57", "H -6.73 -2.19 13.97", "H -5.40 -1.08 13.55", "H -4.76 -0.84 15.92", "H -5.98 -2.02 16.42", "H -7.81 -0.51 15.63", "H -6.62 0.66 15.04", "H -5.73 0.96 17.37", "H -6.83 -0.28 17.97", "H -8.80 1.17 17.33", "H -7.69 2.41 16.73", "H -6.64 2.55 19.05", "H -7.84 1.40 19.63", "H -9.68 3.02 19.00", "H -8.46 4.15 18.40", "H -8.79 3.20 21.31", "H -7.39 4.11 20.75", "H -10.32 5.09 20.63", "H -8.93 5.97 19.97", "H -9.42 5.30 22.93", "H -7.87 5.90 22.30", "H -10.33 7.31 22.08", "H -4.81 1.47 11.92", "H -6.11 -1.60 11.68"]}, "run_times": ["rev-vdW-DF2 relaxation of a molecule in VASP, with the learned potential PET-MAD-S choosing the steps, 3 runs (39 atoms): 444 to 536 s each on 32 vCPUs (AMD EPYC).", "single points of a molecule in VASP, in rev-vdW-DF2, optB88-vdW, BEEF-vdW (39 atoms): 585 s on 32 vCPUs (AMD EPYC).", "single points of a molecule in VASP, in r²SCAN+rVV10 (39 atoms): 527 s on 32 vCPUs (AMD EPYC).", "search over packings with the learned potential PET-MAD-S and D3, 12 runs (64 to 141 atoms): 922 to 1,813 s each on 32 vCPUs (AMD EPYC).", "rev-vdW-DF2 relaxation in VASP, with the learned potential PET-MAD-S choosing the steps, 12 runs (63 to 141 atoms): 524 to 1,636 s each on 32 vCPUs (AMD EPYC, Intel Xeon).", "rev-vdW-DF2 relaxation in VASP, with the learned potential PET-MAD-S choosing the steps, 4 runs (42 atoms): 850 to 1,228 s each on 16 vCPUs (AMD EPYC, Intel Xeon).", "single points in VASP, in rev-vdW-DF2, optB88-vdW, BEEF-vdW, 4 runs (63 to 141 atoms): 461 to 1,035 s each on 32 vCPUs (AMD EPYC, Intel Xeon).", "single points in VASP, in r²SCAN+rVV10, 5 runs (42 to 141 atoms): 709 to 2,014 s each on 32 vCPUs (AMD EPYC).", "single points in VASP, in rev-vdW-DF2, with spin, 3 runs (81 to 141 atoms): 596 to 808 s each on 32 vCPUs (AMD EPYC).", "single points in VASP, in rev-vdW-DF2, optB88-vdW, BEEF-vdW (42 atoms): 888 s on 16 vCPUs (AMD EPYC).", "search over packings with the learned potential PET-MAD-S and D3, 6 runs (53 to 81 atoms): 231 to 506 s each on 16 vCPUs (AMD EPYC, Intel Xeon)."]}